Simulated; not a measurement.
{"formula": "YMnRuC2", "space_group": "I-4m2", "property": "Bader charges", "method": {"name": "r²SCAN, with Bader's analysis of the density", "program": "our DFT code", "known_error": "In our tests on over 100 crystals, our DFT code's and VASP's mean charges of an element differed by 0.01 e in the median, and by about 0.3 e at most, in perchlorates, where our DFT code's match a calculation with all the electrons."}, "notes": ["A Bader charge is not an oxidation state: in a salt it's usually smaller, and in an alloy it also counts how the atoms share the space.", "Our own script averages the atoms' charges, and gives any maximum of the density on a bond between two like atoms of a non-metal or metalloid to those atoms.", "Electrons between the atoms, as in an electride, count as an atom's unless the density has a maximum there.", "The remaining notes are on the crystal's structure and ground state.", "r²SCAN can give a metal moments that are too large, or that the real one lacks, and can choose the wrong order."], "caution": "The crystal's structure or ground state is in some doubt; see the notes after the results.", "values": {"mean_charges_e": {"Y": 1.76, "Mn": 0.83, "Ru": 0.08, "C": -1.33}, "mean_basin_volumes_Å3": {"Y": 14.8, "Mn": 9.4, "Ru": 14.3, "C": 12.7}}, "structure": {"cell": {"a": 3.529, "c": 10.253}, "sites": [["Y", "2a", 0, 0, 0], ["Mn", "2c", 0, 0.5, 0.25], ["Ru", "2d", 0, 0.5, 0.75], ["C", "4e", 0, 0, 0.3559]], "relaxed_in": "r²SCAN", "starting_structure": "a guess, made by putting other elements into a known structure and scaling its cell"}, "ground_state": {"method": "r²SCAN", "program": "our DFT code", "energy_above_hull_meV_per_atom": 256, "magnetic_order": "ferromagnetic", "kind_of_order_is_decided_in_this_method": false}, "notes_on_the_results": {"notes": ["The remaining notes are on the crystal's structure and ground state.", "The magnetic order is undecided, since the lowest states are too close to rank with confidence."]}, "run_times": {"this_property": ["Our DFT code, r²SCAN single point with Bader charges (5 atoms, 1,568 k-points, spin-polarised): 46 s on 4 vCPUs (AMD EPYC)."]}}